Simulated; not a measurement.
{"formula": "Ti5Ru6In", "space_group": "Immm", "property": "plasma frequency and Fermi velocity", "method": {"name": "r²SCAN", "program": "The DFT code and BoltzTraP2 26.3.1", "known_error": "In our tests on 28 metals, its plasma frequencies missed the measured ones by 13% in the median and were mostly too high, most of all in the magnets Fe and FeSn, at 1.7 and 2.6 times the measured."}, "notes": ["BoltzTraP2 interpolated the bands from 454 irreducible k-points. The sums over the Fermi surface are at 300 K, without spin–orbit coupling. The plasma frequency is Drude's, unscreened. All electrons are taken to have one mean free path λ, which isn't calculated. Correlations that make electrons heavier are left out."], "values": {"plasma_frequency_eV": 3.45, "rms_fermi_velocity_1e5_m_per_s": 5.18, "resistivity_times_mean_free_path_1e-16_ohm_m2": 23.0, "lowest_plasma_frequency_eV": 3.22, "highest_plasma_frequency_eV": 3.73, "resistivity_times_mean_free_path_along_best_axis_1e-16_ohm_m2": 20.0, "resistivity_times_mean_free_path_along_worst_axis_1e-16_ohm_m2": 26.2}, "structure": {"cell": {"a": 4.367, "b": 6.202, "c": 13.057}, "sites": [["Ti", "2a", 0, 0, 0], ["Ti", "4i", 0, 0, 0.337], ["Ti", "4j", 0.5, 0, 0.168], ["Ru", "4h", 0, 0.2636, 0.5], ["Ru", "8l", 0, 0.2434, 0.1713], ["In", "2d", 0.5, 0, 0.5]], "relaxed_in": "r²SCAN", "starting_structure": "a guess, made by putting other elements into another crystal's structure, and relaxing or resizing it with learned potentials"}, "ground_state": {"method": "r²SCAN", "program": "dft", "energy_above_hull_meV_per_atom": 3, "magnetic_order": "none"}, "notes_on_the_results": {"notes": ["The plasma frequency is 3.73 eV along b, 3.38 along a and 3.22 along c, with a root mean square of 3.45. On their own k-mesh, these sums have 0.25 states per eV and atom at the Fermi level.", "The resistivity times λ is 20.0 × 10⁻¹⁶ Ω m² along b, 23.6 along a and 26.2 along c, with a harmonic mean of 23.0."]}, "run_times": {"this_property": ["r²SCAN single point with band energies, 5 runs (12 atoms, 243 k-points): from 6 s (bands at 77 k-points) to 21 s (bands at 320 k-points) on 16 vCPUs (AMD EPYC), summing to 70 s.", "BoltzTraP2, band interpolation and Boltzmann transport, 3 runs (12 atoms, 6 bands): from 2 s (77 irreducible k-points) to 4 s (454 irreducible k-points) on 4 vCPUs (AMD EPYC), summing to 9 s.", "Together these used 19 vCPU-minutes."]}}